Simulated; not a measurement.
{"title": "S (adatom) + Si (top layer) → S (top layer) + Si (adatom), on Si(001)-2×1, strained by −1.5% in its plane", "sort": "incorporation of an adatom", "process": "epitaxy on Si from the vapour, or its doping, pretreatment or contamination", "equation": "S (adatom) + Si (top layer) → S (top layer) + Si (adatom)", "surface": "Si(001)-2×1, strained by −1.5% in its plane: rows of dimers, eight to a cell. It is clean.", "series": [{"series": "incorporation of an adatom, as the strain changes (dopant: S; crystal: Si; face: (001)-2×1; cover: none)", "what_changes": "the strain", "here": "strained by −1.5% in its plane"}, {"series": "incorporation of an adatom, as the dopant changes (crystal: Si; face: (001)-2×1; cover: none; strain: strained by −1.5% in its plane)", "what_changes": "the dopant", "here": "S"}], "method": {"slab": "The slab has 7 atomic layers, and was built, before its strain, at the bulk's r²SCAN+rVV10 lattice constants. Its lowest two layers are held, as is the underside's ending of H. The top's reconstruction and cover were chosen, and weren't tested against others. For this record DFT relaxed all but the 64 held atoms of the slab's 145 (Si₁₁₂H₃₂S), in a periodic cell of 15.14 by 15.14 Å at 90° (2.29 nm²) that is 25 Å high.", "dft": "Plane-wave PAW DFT in our DFT code, with a cutoff of 510 eV (around which the plane waves fade out), the single k-point (0.25, 0.25), Gaussian smearing of 0.02 eV and a dipole correction. Structures were converged on r²SCAN+rVV10's own forces, to 0.03 eV/Å unless a doubt says otherwise, by our optimiser, in which a learned potential only chooses the next point. Each energy is then a single point with a search for lower electronic states, magnetic ones included. The values in HSE06-D3(BJ), rev-vdW-DF2 and RPBE are such single points on r²SCAN+rVV10's structures, and not those methods' own minima or saddles. RPBE has no dispersion term, so can put a state that dispersion binds, as it does a large adsorbed molecule, far too high.", "search": "Where a state's sites or forms were searched, that was done with the potential PET-MAD (PET-MAD-S 1.6, learned from r²SCAN without spin), with D3(BJ) added. DFT relaxed the lowest few, and its lowest is given, passing over any that were seen to have split or swapped atoms. A lower form may exist.", "warnings": "The optimiser's points go through the program's interface for dynamics, which can warn of a trajectory's energy whenever the search jumps to an unrelated structure. A real change of electronic state at a given structure shows against its single point, and is then listed as a doubt."}, "known_errors": ["This sort of energy hasn't been checked against measurements.", "On our structures, mostly of non-metals, VASP's single points repeated 133 of r²SCAN+rVV10's barriers to 0.008 eV on average (1% of their mean size), and 159 reaction energies to 0.012 eV (1%). A finer k-mesh moved such values by under 0.01 eV on average (under 1%), and by 0.17 eV at most.", "Energies are electronic ones, extrapolated to no smearing, with no zero-point, thermal or entropy terms and no spin–orbit coupling. They hold for this slab and coverage, and the slab's size wasn't varied for this case."], "values": [{"quantity": "incorporation energy", "definition": "The change in energy as an adatom of S and one Si atom of the top layer swap roles, which is negative where that is favoured. Each adatom is in the lowest place that was found near the site, other than those in which it enters the lattice, which can be lower. No path between the two was calculated.", "eV": {"HSE06-D3(BJ)": 0.62, "rev-vdW-DF2": 0.41, "RPBE": 0.58}}], "notes": ["HSE06-D3(BJ)'s values are less sure, since the program warned of the state “S as an adatom” and the state “S in the top layer, and the Si atom that it displaced as an adatom nearby” (dispersion reference change)."], "states": {"about": "All of these are r²SCAN+rVV10's, unless a key names another method. An atom's number is its place in the cell, and a bonded neighbour is any atom within about 1.3 times the sum of the covalent radii, which at a saddle can be a mere contact. Bader's charges are left out where their basins were doubtful, and on a slab with covalent bonds between like atoms, where their signs can mislead. Löwdin's are on another scale, and are too positive by the electrons that their orbitals miss, as their mean shows. A slab's gap and edges are those of the whole thin slab at its k-points, surface states and underside included, so they aren't the material's own. Those points omit Γ, so they can overstate even the slab's gap, and serve only to compare states. The dipole is the whole cell's, and is positive where its positive end is on top.", "each": [{"state": "S as an adatom", "formula": "Si₁₁₂H₃₂S", "forms_relaxed_by_dft": 6, "bonded_neighbours_Å": {"S145": "Si12 2.15, Si11 2.19", "Si11": "S145 2.19, Si12 2.31, Si27 2.34, Si23 2.34"}, "loewdin_charges_e": {"S145": -0.22, "Si11": 0.23, "mean of all atoms": 0.04}, "gap_eV": {"r²SCAN+rVV10": 0.76, "HSE06-D3(BJ)": 1.15}, "band_edges_from_the_vacuum_eV": {"r²SCAN+rVV10": {"highest_filled": -5.42, "lowest_empty": -4.66}, "HSE06-D3(BJ)": {"highest_filled": -5.61, "lowest_empty": -4.46}}, "dipole_e_Å": -0.34, "positions_Å": "Si11 8.22 7.57 14.91; Si12 10.53 7.57 14.91; Si23 7.67 5.54 13.90; Si27 7.67 9.60 13.90; S145 9.41 7.57 16.74"}, {"state": "S in the top layer, and the Si atom that it displaced as an adatom nearby", "formula": "Si₁₁₂H₃₂S", "forms_relaxed_by_dft": 8, "bonded_neighbours_Å": {"Si145": "Si14 2.35, Si10 2.39, Si26 2.40", "S11": "Si23 2.27, Si27 2.28, Si12 2.45"}, "loewdin_charges_e": {"Si145": 0.02, "S11": -0.12, "mean of all atoms": 0.04}, "gap_eV": {"r²SCAN+rVV10": 0.63, "HSE06-D3(BJ)": 0.99}, "band_edges_from_the_vacuum_eV": {"r²SCAN+rVV10": {"highest_filled": -5.3, "lowest_empty": -4.67}, "HSE06-D3(BJ)": {"highest_filled": -5.46, "lowest_empty": -4.47}}, "dipole_e_Å": -0.32, "positions_Å": "Si10 3.07 7.72 15.17; S11 8.12 7.57 14.96; Si12 10.53 7.58 15.39; Si14 2.86 11.22 15.10; Si23 7.74 5.65 13.80; Si26 3.75 9.45 13.66; Si27 7.70 9.48 13.79; Si145 4.31 9.59 15.99"}]}, "run_times": ["relaxations with the learned potential PET-MAD and D3(BJ), 2 runs (145 atoms): 149 to 604 s each on 8 vCPUs (AMD EPYC, Intel Xeon).", "r²SCAN+rVV10 relaxation in our DFT code, with the learned potential PET-MAD choosing the steps, 14 runs (145 atoms): 60 to 350 s each on 16 vCPUs (AMD EPYC, Intel Xeon).", "r²SCAN+rVV10 single point in our DFT code, with a search for lower electronic states, 14 runs (145 atoms): 170 to 267 s each on 16 vCPUs (AMD EPYC).", "rev-vdW-DF2 single point in our DFT code, with a search for lower electronic states, 2 runs (145 atoms): 101 to 103 s each on 16 vCPUs (AMD EPYC).", "RPBE single point in our DFT code, with a search for lower electronic states, 2 runs (145 atoms): 70 to 75 s each on 16 vCPUs (AMD EPYC).", "HSE06-D3(BJ) single point in our DFT code, with a search for lower electronic states, 2 runs (145 atoms): 19 to 22 s each on one H200."]}